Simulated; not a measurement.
{"property": "nucleation of a metal on a surface: a small cluster, flat against heaped", "metal": "Ta", "atoms": 2, "substrate": "bare TiN(100)", "series": ["Ta clusters on bare TiN(100), by the number of atoms", "Clusters of 2 atoms on bare TiN(100), by the metal", "Clusters of 2 Ta atoms, by the substrate"], "slab": "The slab was cut from the bulk crystal, with 4 atomic layers. The lowest 2 are held at the bulk's places. Its cell has 104 atoms. ", "method": "Plane-wave PAW DFT, with a dipole correction, a 3×3 k-mesh and 0.15 eV of Gaussian smearing, from which the energies are extrapolated to none. r²SCAN+rVV10 (cutoff 510 eV) chose the structures. RPBE (510 eV) and PBEsol (510 eV) relaxed those again wherever they give a value, with no wider search. All are on r²SCAN+rVV10's lattice. In the DFT code each final energy had a search for lower electronic states with collinear spins, which doesn't try every magnetic order. There is no spin–orbit, zero-point or thermal term, and no vibrations were calculated. The free atom is in each method's lowest state, which needn't be the real atom's.", "search": "The learned potentials PET-MAD-S v1.6.0 and PET-OMat-S v1.0.0 (with D3) and a third one relaxed 350 random, grown and altered starts, and any that split or came within 4.3 Å of its periodic image was dropped. r²SCAN+rVV10 at 450 eV on a 2×2 k-mesh shifted off Γ began to relax 3 of their low structures, and went on with 1, of which 1 had the full settings. A potential also chose some of the relaxations' steps, but every structure here ends on DFT's own forces (at most 0.06 eV/Å, or 0.08 in the other relaxed methods).", "definitions": "A cluster is heaped if an atom sits on top of others, or stands over 1.2 Å above one and clearly further from the slab, so an upright one counts. Any other is called flat, and can be tilted, puckered or even three-dimensional. Either may be a saddle. One under which a bond of the slab has parted counts apart, as reacted. Reactions, alloying and defects weren't searched for. But for their difference, the energies are of the lower of flat and heaped, and a positive binding is a gain.", "known_errors": "This method missed our own marks against measurements. In r²SCAN+rVV10, dimers' binding on metals had a median error of 47% (0.09 eV; always guessing the measured median gives 34%), too strong in 6 of 14, with the right sign in 10 of 11 changes over 0.1 eV. Lone atoms' binding, nearly all on metals, had a median error of 26% (0.53 eV; always guessing the measured median gives 15%), too strong in 21 of 26, with the right sign in 48 of 62 changes over 0.1 eV. Whether the flat cluster of six is the lower gave the observed wetting in 50 of 59 pairs, and wrongly said 'wets' in 9 and 'does not wet' in 0, while guessing that metals alone are wetted gets 50. No nitride, silica or passivated face was among these. A search of twice the effort from another seed, on 25 random pairs of this sort, ended over 0.1 eV lower for 8 of 129 structures and as much higher for 1 (by at most 1.2 eV, or 11% of that one's binding against free atoms). It found 6 forms that the first hadn't, and missed 3. With a denser mesh (and a metal one layer thicker) or a wider sheet, the binding per atom of 12 clusters of four against free atoms moved by at most 0.09 eV (2%). Heaped less flat moved by at most 0.11 eV (10% of its mean size), but for one case whose new search missed the lowest heap, by 2.0 eV.", "doubts": ["Some of these results are doubtful; see the notes after them."], "energies_eV": {"binding per atom, against lone adatoms": {"r²SCAN+rVV10": 1.25, "RPBE": 1.27, "PBEsol": 1.4}, "binding of the last atom, against a lone adatom": {"r²SCAN+rVV10": 2.49, "RPBE": 2.53, "PBEsol": 2.8}, "energy per atom over the bulk metal": {"r²SCAN+rVV10": 2.88, "RPBE": 2.78, "PBEsol": 2.8}, "binding per atom, against free atoms": {"r²SCAN+rVV10": 5.42, "RPBE": 4.69, "PBEsol": 6.13}}, "agreement_on_the_sign": {"binding per atom, against lone adatoms": "all 3 methods agree"}, "forms_not_found": {"heaped": "The potentials' search gave no heaped structure, so DFT tried none."}, "structures_in_r²SCAN+rVV10": {"surface_cell_ang": [[10.77, 0.0], [0.0, 10.77]], "flat": {"shape": "a line", "raised_atoms": 0, "distances_between_neighbours_ang": [2.41], "each_atom's_nearest_in_the_slab_ang": ["N 1.98", "N 1.98"], "heights_over_the_clean_slab's_highest_atom_but_H_ang": [1.93, 1.93], "largest_move_of_a_slab_atom_but_H_ang": 0.18, "bader_charge_e": 0.24, "atoms'_Hirshfeld_moments_muB": [0.2, 0.2], "moment_of_the_cell_muB": 0.6, "work_function_eV": 3.2, "binding_within_the_cluster_lifted_off_and_frozen_eV": 3.7, "binding_of_that_frozen_cluster_to_the_slab_eV": 7.15, "distance_to_its_periodic_image_ang": 8.9, "atoms_from_its_middle_ang": ["Ta 0.67 1.01 0.00", "Ta -0.67 -1.01 0.00"], "nearest_slab_atoms_ang": ["N -0.82 -1.23 -1.96", "N 0.82 1.24 -1.96", "Ti 1.36 -0.91 -1.98", "Ti -1.37 0.92 -1.99", "Ti 2.96 1.68 -2.01", "Ti -2.96 -1.67 -2.01", "Ti -0.41 -3.38 -2.01", "Ti 0.41 3.39 -2.01"]}}, "lone_adatom": {"binding_against_the_free_atom_eV": {"r²SCAN+rVV10": 4.18, "RPBE": 3.42, "PBEsol": 4.73}, "in_r²SCAN+rVV10": {"each_atom's_nearest_in_the_slab_ang": ["N 1.90"], "heights_over_the_clean_slab's_highest_atom_but_H_ang": [1.8], "largest_move_of_a_slab_atom_but_H_ang": 0.11, "bader_charge_e": 0.1, "atoms'_Hirshfeld_moments_muB": [0.0], "moment_of_the_cell_muB": 0.0, "work_function_eV": 2.72}}, "free_atom's_unpaired_electrons": {"r²SCAN+rVV10": 3.0, "RPBE": 3.0, "PBEsol": 3.0}, "bulk_metal_cohesive_energy_eV": {"r²SCAN+rVV10": 8.3, "RPBE": 7.48, "PBEsol": 8.93}, "clean_slab_in_r²SCAN+rVV10": {"work_function_eV": 2.77}, "notes_on_the_results": {"doubts": ["The program questioned the state or energy of the flat cluster in r²SCAN+rVV10 (unconfirmed_state)."]}, "run_times": ["relaxations with a learned potential, and not DFT, 5 runs (105 to 106 atoms): 1 to 10 s each on one shared H100.", "search for a cluster's structures on the learned potential PET-MAD-S v1.6.0, 2 runs (105 to 106 atoms): 224 to 413 s each on 8 vCPUs (AMD EPYC).", "search for a cluster's structures on the learned potential PET-OMat-S v1.0.0, 2 runs (105 to 106 atoms): 134 to 353 s each on 8 vCPUs (AMD EPYC).", "r²SCAN+rVV10 points of a first look at a cluster, in the DFT code, 3 runs (105 to 106 atoms): 88 to 96 s each on 8 vCPUs (AMD EPYC).", "r²SCAN+rVV10 points of a first look at a cluster (first steps chosen on PET-MAD-S v1.6.0, corrected to them), in the DFT code, 3 runs (105 to 106 atoms): 99 to 156 s each on 8 vCPUs (AMD EPYC, Intel Xeon).", "r²SCAN+rVV10 points of a first look at a cluster (first steps chosen on PET-OMat-S v1.0.0, corrected to them), in the DFT code, 3 runs (105 to 106 atoms): 92 to 199 s each on 8 vCPUs (AMD EPYC, Intel Xeon).", "r²SCAN+rVV10 points that relax a cluster, with the search for lower states (first steps chosen on PET-MAD-S v1.6.0, corrected to them), in the DFT code, 2 runs (105 to 106 atoms): 1,150 to 2,615 s each on 32 vCPUs (AMD EPYC).", "RPBE points that relax a cluster, with the search for lower states (first steps chosen on PET-MAD-S v1.6.0, corrected to them), in the DFT code, 2 runs (105 to 106 atoms): 211 to 467 s each on 32 vCPUs (AMD EPYC).", "PBEsol points that relax a cluster, with the search for lower states (first steps chosen on PET-MAD-S v1.6.0, corrected to them), in the DFT code, 2 runs (105 to 106 atoms): 249 to 253 s each on 32 vCPUs (AMD EPYC).", "r²SCAN+rVV10 single points of a cluster lifted off its slab, with the search for lower states, in the DFT code (2 atoms): 64 s on 8 vCPUs (AMD EPYC).", "r²SCAN+rVV10 relaxation of a clean slab (104 atoms): 848 s on 16 vCPUs (AMD EPYC).", "test of whether clusters break a slab's bonds, on the learned potential PET-MAD-S v1.6.0 (108 atoms): 193 s on 4 vCPUs (AMD EPYC).", "test of whether clusters break a slab's bonds, on the learned potential PET-OMat-S v1.0.0 (108 atoms): 277 s on 4 vCPUs (AMD EPYC).", "drawing of a cluster's random starts, 14 runs (105 to 110 atoms): 1 to 5 s each on 4 vCPUs (AMD EPYC, Intel Xeon).", "RPBE relaxation of a clean slab, 2 runs (104 atoms): 47 to 375 s each on 16 vCPUs (AMD EPYC).", "PBEsol relaxation of a clean slab, 2 runs (104 atoms): 39 to 333 s each on 16 vCPUs (AMD EPYC).", "r²SCAN+rVV10 single point of a clean slab, with the search for lower states, in the DFT code (104 atoms): 805 s on 16 vCPUs (AMD EPYC).", "r²SCAN+rVV10 states of a free atom in the DFT code (1 atoms): 64 s on 8 vCPUs (AMD EPYC).", "r²SCAN+rVV10 relaxation of a bulk metal in the DFT code (1 atoms): 15 s on 8 vCPUs (AMD EPYC).", "RPBE single point of a clean slab, with the search for lower states, in the DFT code (104 atoms): 346 s on 16 vCPUs (AMD EPYC).", "RPBE states of a free atom in the DFT code (1 atoms): 22 s on 8 vCPUs (AMD EPYC).", "RPBE relaxation of a bulk metal in the DFT code (1 atoms): 14 s on 8 vCPUs (AMD EPYC).", "PBEsol single point of a clean slab, with the search for lower states, in the DFT code (104 atoms): 349 s on 16 vCPUs (AMD EPYC).", "PBEsol states of a free atom in the DFT code (1 atoms): 22 s on 8 vCPUs (AMD EPYC).", "PBEsol relaxation of a bulk metal in the DFT code (1 atoms): 12 s on 8 vCPUs (AMD EPYC)."]}